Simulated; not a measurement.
{"material": "amorphous Si₅₁Al₄₁Ti₈ oxide", "family": "silicate, aluminate and oxynitride glasses", "design": {"Al": 41, "Mg": 0, "Sr": 0, "La": 0, "Y": 0, "Sc": 0, "Ta": 0, "Ti": 8, "nitrogen": 0}, "nominal_atomic_percent": {"Si": 18.25, "Al": 14.67, "Ti": 2.86, "O": 64.22}, "method": "One small cell of this glass, which a learned potential quenched from the melt. r²SCAN in the DFT code relaxed the atoms without spin, in a cell whose volume the potential had set, and HSE06 was run on the result. A gap lies between a cell's highest filled and lowest empty levels at Γ, so tail and defect states count. The formation energy is from the elements' crystals and O₂ and N₂ molecules, with no correction. The quench is many orders of magnitude faster than any real melt's, and the glass has no hydrogen or pores, so a deposited film may be denser or lighter. This composition may crystallise or unmix when it is really melted.", "check_against_measurements": "None of these values has been checked against measurements.", "atoms_in_the_cell": {"Al": 12, "O": 52, "Si": 15, "Ti": 2}, "shows_crystalline_order": false, "formation_energy_ev_per_atom": -2.993, "r2scan_gap_ev": 2.806, "hse06_gap_ev": 4.22, "relaxation": {"converged": true, "steps": 7, "energy_change_ev": -0.134, "largest_force_left_ev_per_angstrom": 0.039}, "structure_from_the_learned_potential": {"cubic_cell_side_angstrom": 10.411, "positions_angstrom": {"Al": [[10.163, 0.98, 9.52], [1.957, 10.165, 2.633], [7.684, 8.867, 3.981], [10.381, 0.986, 4.433], [5.78, 8.952, 8.44], [4.666, 8.174, 2.735], [5.5, 0.042, 3.892], [8.994, 9.178, 6.699], [1.986, 2.061, 0.444], [6.088, 3.375, 3.003], [3.187, 6.758, 8.932], [8.406, 8.986, 9.626]], "O": [[9.747, 2.619, 4.941], [2.748, 5.006, 2.583], [0.64, 9.753, 1.609], [9.36, 0.312, 5.804], [0.672, 5.341, 6.488], [1.929, 7.978, 8.806], [7.681, 9.115, 7.926], [5.953, 8.583, 3.869], [2.037, 3.111, 7.215], [4.919, 7.36, 9.048], [2.707, 8.593, 5.759], [2.821, 4.598, 5.196], [1.621, 1.413, 9.238], [8.855, 4.303, 0.217], [6.611, 1.089, 8.737], [2.868, 0.977, 1.602], [5.251, 1.784, 3.008], [2.873, 8.687, 3.042], [3.794, 6.787, 4.095], [8.995, 10.405, 0.275], [6.772, 5.876, 10.271], [4.089, 2.063, 8.489], [1.045, 7.131, 4.379], [5.118, 7.228, 1.414], [1.522, 0.457, 4.122], [9.765, 3.872, 2.637], [8.631, 8.121, 5.259], [5.156, 1.686, 0.425], [2.663, 0.443, 7.026], [9.398, 0.868, 2.96], [3.04, 5.589, 7.657], [6.8, 8.488, 10.141], [9.061, 5.298, 4.753], [10.251, 7.89, 7.068], [4.69, 9.994, 9.394], [0.227, 2.296, 0.658], [4.975, 9.246, 6.926], [6.629, 3.784, 1.448], [5.078, 4.487, 3.801], [9.691, 7.793, 9.661], [6.932, 3.587, 9.132], [8.534, 8.906, 2.463], [7.368, 2.499, 6.734], [7.554, 3.135, 4.026], [2.97, 3.425, 0.52], [4.169, 0.228, 4.916], [10.291, 9.908, 8.46], [7.141, 0.233, 4.485], [3.098, 6.043, 0.088], [4.919, 9.96, 2.175], [0.862, 4.88, 0.803], [9.102, 2.024, 8.664]], "Si": [[2.502, 7.794, 4.4], [5.857, 7.17, 0.014], [10.103, 3.829, 1.07], [7.577, 2.339, 8.357], [3.636, 5.124, 3.92], [7.244, 4.37, 0.11], [2.489, 4.891, 0.973], [3.677, 9.848, 6.215], [5.104, 1.106, 9.325], [0.394, 8.308, 8.605], [9.066, 3.855, 4.065], [2.163, 4.667, 6.695], [2.596, 1.77, 7.915], [9.482, 10.071, 1.865], [4.534, 1.044, 1.726]], "Ti": [[10.146, 6.596, 5.555], [8.005, 1.647, 5.327]]}}, "structure_relaxed_by_dft": {"cubic_cell_side_angstrom": 10.411, "positions_angstrom": {"Al": [[10.157, 0.958, 9.503], [1.94, 10.159, 2.643], [7.669, 8.86, 3.985], [10.406, 1.037, 4.428], [5.777, 8.957, 8.464], [4.673, 8.17, 2.735], [5.499, 0.039, 3.917], [9.016, 9.207, 6.714], [1.991, 2.061, 0.441], [6.105, 3.393, 2.98], [3.18, 6.739, 8.961], [8.409, 8.956, 9.623]], "O": [[9.766, 2.668, 4.923], [2.726, 4.977, 2.604], [0.616, 9.738, 1.635], [9.374, 0.38, 5.811], [0.722, 5.353, 6.454], [1.924, 7.952, 8.795], [7.696, 9.137, 7.935], [5.926, 8.596, 3.906], [2.012, 3.085, 7.201], [4.909, 7.352, 9.073], [2.744, 8.596, 5.754], [2.875, 4.569, 5.216], [1.612, 1.394, 9.24], [8.87, 4.277, 0.131], [6.585, 1.075, 8.777], [2.86, 0.966, 1.615], [5.261, 1.802, 2.998], [2.881, 8.69, 3.046], [3.791, 6.778, 4.095], [9.003, 10.396, 0.265], [6.791, 5.877, 10.25], [4.07, 2.046, 8.492], [1.043, 7.153, 4.39], [5.17, 7.205, 1.442], [1.529, 0.476, 4.119], [9.715, 3.87, 2.589], [8.651, 8.189, 5.257], [5.115, 1.704, 0.427], [2.644, 0.42, 7.031], [9.4, 0.871, 2.981], [3.034, 5.536, 7.711], [6.79, 8.484, 10.128], [9.08, 5.335, 4.704], [10.249, 7.876, 7.067], [4.662, 9.984, 9.431], [0.234, 2.303, 0.643], [4.976, 9.265, 6.952], [6.658, 3.78, 1.42], [5.099, 4.525, 3.756], [9.698, 7.776, 9.66], [6.913, 3.584, 9.095], [8.47, 8.937, 2.441], [7.327, 2.389, 6.729], [7.565, 3.161, 4.028], [2.961, 3.433, 0.534], [4.184, 0.278, 4.945], [10.287, 9.89, 8.432], [7.142, 0.237, 4.509], [3.092, 6.059, 0.136], [4.927, 9.969, 2.199], [0.853, 4.897, 0.794], [9.082, 1.997, 8.652]], "Si": [[2.518, 7.798, 4.403], [5.865, 7.165, 0.018], [10.097, 3.836, 1.028], [7.554, 2.302, 8.359], [3.647, 5.121, 3.915], [7.259, 4.366, 0.07], [2.469, 4.897, 0.994], [3.689, 9.861, 6.221], [5.071, 1.09, 9.34], [0.394, 8.291, 8.606], [9.074, 3.881, 4.037], [2.199, 4.645, 6.698], [2.585, 1.751, 7.914], [9.459, 10.08, 1.872], [4.529, 1.049, 1.734]], "Ti": [[10.168, 6.596, 5.569], [8.026, 1.651, 5.298]]}}, "run_times": ["a learned potential's quench at 7 K/ps in LAMMPS, 4 melts to a run, 4 runs (397 to 402 atoms): 4,679 to 5,575 s each on 4 vCPUs (AMD EPYC, Intel Xeon).", "a learned potential's quench of 6 small cells in LAMMPS (81 atoms): 143 s on 4 vCPUs (AMD EPYC).", "r²SCAN relaxation, 6 runs (81 atoms): 20 to 84 s each on 16 vCPUs (AMD EPYC).", "r²SCAN single point, 6 runs (81 atoms): 5 to 9 s each on 16 vCPUs (AMD EPYC, Intel Xeon).", "HSE06 single point, 6 runs (81 atoms): 14 to 32 s each on 16 vCPUs (AMD EPYC, Intel Xeon)."]}